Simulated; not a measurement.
{"formula": "ScV2Ru5B2", "space_group": "Cmmm", "property": "Bader charges", "method": {"name": "r²SCAN, with Bader's analysis of the density", "program": "our DFT code", "known_error": "In our tests on over 100 crystals, our DFT code's and VASP's mean charges of an element differed by 0.01 e in the median, and by about 0.3 e at most, in perchlorates, where our DFT code's match a calculation with all the electrons."}, "notes": ["Sites are numbered by element in the order of the structure's list, and are given only where an element's atoms differ by 0.05 e or more.", "A Bader charge is not an oxidation state: in a salt it's usually smaller, and in an alloy it also counts how the atoms share the space.", "Our own script averages the atoms' charges, and gives any maximum of the density on a bond between two like atoms of a non-metal or metalloid to those atoms.", "Electrons between the atoms, as in an electride, count as an atom's unless the density has a maximum there."], "caution": "The crystal's structure or ground state is in some doubt; see the notes after the results.", "values": {"mean_charges_e": {"Sc": 1.58, "V": 1.18, "Ru": -0.68, "B": -0.29}, "charges_of_unlike_sites_e": {"V1": 1.1, "V2": 1.26, "Ru1": -0.43, "Ru2": -0.54, "Ru3": -0.72, "Ru4": -0.73}, "mean_basin_volumes_Å3": {"Sc": 9.7, "V": 9.5, "Ru": 16.4, "B": 7.4}}, "structure": {"cell": {"a": 13.001, "b": 13.028, "c": 2.958}, "sites": [["Sc", "4g", 0.175, 0, 0], ["V", "4e", 0.25, 0.25, 0], ["V", "4i", 0, 0.3246, 0], ["Ru", "2c", 0.5, 0, 0.5], ["Ru", "2d", 0, 0, 0.5], ["Ru", "8q", 0.1054, 0.1856, 0.5], ["Ru", "8q", 0.1731, 0.3886, 0.5], ["B", "4g", 0.3757, 0, 0], ["B", "4i", 0, 0.1233, 0]], "relaxed_in": "r²SCAN", "starting_structure": "a guess, made by putting other elements into another crystal's structure, and relaxing or resizing it with learned potentials"}, "ground_state": {"method": "r²SCAN", "program": "our DFT code", "energy_above_hull_meV_per_atom": 0, "magnetic_order": "antiferromagnetic", "kind_of_order_is_decided_in_this_method": false}, "notes_on_the_results": {"notes": ["The remaining notes are on the crystal's structure and ground state.", "The magnetic order is undecided, since the lowest states are too close to rank with confidence. DFT often gives a metal weak moments that the real one lacks, so this one's may not be real."]}, "run_times": {"this_property": ["Our DFT code, r²SCAN single point with Bader charges (20 atoms, 360 k-points, spin-polarised): 3.4 min on 16 vCPUs (AMD EPYC)."]}}